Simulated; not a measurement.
{"material": "amorphous Si₆₉La₁₃Y₁₂Sc₆ oxide", "family": "silicate, aluminate and oxynitride glasses", "design": {"Al": 0, "Mg": 0, "Sr": 0, "La": 13, "Y": 12, "Sc": 6, "Ta": 0, "Ti": 0, "nitrogen": 0}, "nominal_atomic_percent": {"Si": 24.25, "La": 4.57, "Y": 4.22, "Sc": 2.11, "O": 64.85}, "method": "One small cell of this glass, which a learned potential quenched from the melt. r²SCAN in the DFT code relaxed the atoms without spin, in a cell whose volume the potential had set, and HSE06 was run on the result. A gap lies between a cell's highest filled and lowest empty levels at Γ, so tail and defect states count. The formation energy is from the elements' crystals and O₂ and N₂ molecules, with no correction. The quench is many orders of magnitude faster than any real melt's, and the glass has no hydrogen or pores, so a deposited film may be denser or lighter. This composition may crystallise or unmix when it is really melted.", "check_against_measurements": "None of these values has been checked against measurements.", "atoms_in_the_cell": {"La": 3, "O": 52, "Sc": 2, "Si": 20, "Y": 3}, "shows_crystalline_order": false, "formation_energy_ev_per_atom": -3.142, "r2scan_gap_ev": 4.334, "hse06_gap_ev": 6.194, "relaxation": {"converged": true, "steps": 6, "energy_change_ev": -0.124, "largest_force_left_ev_per_angstrom": 0.065}, "structure_from_the_learned_potential": {"cubic_cell_side_angstrom": 10.502, "positions_angstrom": {"La": [[0.867, 0.146, 2.777], [0.319, 9.511, 7.031], [7.131, 1.252, 10.183]], "O": [[1.033, 3.115, 6.312], [0.238, 4.635, 0.915], [3.955, 6.925, 8.782], [0.082, 8.803, 4.882], [1.86, 4.508, 9.401], [8.143, 4.788, 2.749], [6.491, 1.151, 8.064], [4.13, 4.869, 6.455], [4.185, 7.378, 5.309], [9.489, 5.263, 8.613], [2.245, 0.952, 7.343], [4.211, 4.179, 3.799], [6.082, 6.237, 3.748], [9.894, 1.406, 8.56], [9.819, 4.299, 4.764], [1.286, 0.856, 4.934], [8.929, 7.733, 7.693], [5.771, 5.509, 10.406], [4.777, 8.032, 0.433], [4.256, 10.408, 1.645], [3.417, 6.737, 2.911], [0.734, 6.879, 3.122], [6.739, 9.731, 1.173], [0.87, 7.392, 8.479], [3.793, 10.086, 9.131], [5.588, 1.436, 3.406], [6.656, 7.34, 9.028], [0.883, 10.012, 9.603], [5.438, 2.155, 0.895], [2.542, 8.896, 7.21], [1.654, 3.902, 3.845], [6.807, 9.156, 7.07], [9.924, 2.761, 2.538], [7.598, 7.036, 1.662], [9.394, 0.328, 0.645], [8.674, 3.283, 0.158], [1.962, 6.591, 0.721], [7.984, 2.465, 4.056], [4.605, 10.501, 6.565], [6.906, 0.654, 5.486], [1.404, 5.688, 5.985], [3.445, 2.448, 5.561], [5.267, 8.53, 3.063], [8.076, 9.531, 9.371], [2.024, 8.846, 1.817], [9.335, 7.204, 10.245], [9.69, 8.931, 2.497], [0.604, 2.103, 0.222], [2.778, 4.32, 1.478], [8.695, 7.013, 4.067], [5.933, 3.133, 5.451], [3.173, 2.053, 2.546]], "Sc": [[3.153, 6.573, 6.774], [8.534, 8.81, 0.825]], "Si": [[9.9, 6.84, 8.752], [4.433, 3.745, 5.384], [3.404, 10.24, 7.601], [7.569, 8.474, 8.293], [5.232, 6.874, 9.779], [10.035, 7.87, 3.697], [2.969, 3.655, 2.919], [10.065, 3.156, 0.973], [4.656, 1.435, 2.076], [0.896, 4.413, 5.192], [4.722, 7.192, 3.826], [7.566, 6.326, 3.115], [10.422, 0.733, 9.948], [6.567, 1.923, 4.574], [8.96, 3.625, 3.583], [1.786, 4.978, 0.411], [5.289, 9.143, 1.571], [2.042, 1.816, 5.96], [2.054, 7.289, 2.243], [6.2, 0.164, 6.85]], "Y": [[0.257, 3.502, 8.434], [2.476, 8.46, 9.815], [7.9, 5.456, 0.087]]}}, "structure_relaxed_by_dft": {"cubic_cell_side_angstrom": 10.502, "positions_angstrom": {"La": [[0.835, 0.145, 2.745], [0.315, 9.482, 7.043], [7.083, 1.256, 10.15]], "O": [[1.056, 3.114, 6.319], [0.237, 4.636, 0.891], [3.964, 6.947, 8.775], [0.12, 8.79, 4.869], [1.896, 4.519, 9.409], [8.121, 4.799, 2.788], [6.46, 1.132, 8.046], [4.113, 4.839, 6.451], [4.198, 7.396, 5.321], [9.5, 5.271, 8.621], [2.224, 0.921, 7.293], [4.233, 4.15, 3.802], [6.086, 6.252, 3.776], [9.908, 1.423, 8.572], [9.829, 4.293, 4.769], [1.25, 0.893, 4.877], [8.929, 7.743, 7.701], [5.744, 5.526, 10.425], [4.765, 8.049, 0.431], [4.263, 10.407, 1.636], [3.417, 6.746, 2.928], [0.734, 6.871, 3.12], [6.736, 9.733, 1.164], [0.856, 7.401, 8.475], [3.804, 10.11, 9.105], [5.587, 1.429, 3.409], [6.66, 7.356, 9.055], [0.888, 10.025, 9.624], [5.417, 2.171, 0.905], [2.534, 8.877, 7.231], [1.666, 3.868, 3.844], [6.802, 9.142, 7.069], [9.904, 2.785, 2.531], [7.606, 7.044, 1.679], [9.409, 0.343, 0.67], [8.656, 3.294, 0.159], [1.967, 6.582, 0.727], [7.983, 2.462, 4.065], [4.598, 10.478, 6.537], [6.921, 0.629, 5.483], [1.413, 5.684, 5.948], [3.446, 2.424, 5.528], [5.271, 8.534, 3.065], [8.092, 9.556, 9.363], [2.023, 8.841, 1.831], [9.313, 7.21, 10.243], [9.705, 8.927, 2.503], [0.592, 2.129, 0.219], [2.795, 4.299, 1.488], [8.701, 7.02, 4.086], [5.936, 3.11, 5.475], [3.167, 2.026, 2.563]], "Sc": [[3.184, 6.552, 6.768], [8.533, 8.83, 0.816]], "Si": [[9.886, 6.85, 8.759], [4.442, 3.722, 5.388], [3.399, 10.229, 7.58], [7.569, 8.48, 8.302], [5.23, 6.891, 9.781], [10.043, 7.861, 3.7], [2.987, 3.625, 2.928], [10.046, 3.171, 0.964], [4.654, 1.429, 2.073], [0.911, 4.398, 5.183], [4.726, 7.208, 3.836], [7.563, 6.348, 3.134], [10.418, 0.744, 9.953], [6.56, 1.91, 4.588], [8.948, 3.63, 3.589], [1.795, 4.973, 0.422], [5.294, 9.145, 1.573], [2.039, 1.802, 5.924], [2.055, 7.282, 2.248], [6.188, 0.137, 6.84]], "Y": [[0.286, 3.524, 8.44], [2.512, 8.492, 9.81], [7.871, 5.469, 0.088]]}}, "run_times": ["a learned potential's quench at 7 K/ps in LAMMPS, 4 melts to a run, 4 runs (401 atoms): 4,304 to 4,584 s each on 4 vCPUs (AMD EPYC).", "a learned potential's quench of 6 small cells in LAMMPS (77 atoms): 239 s on 4 vCPUs (AMD EPYC).", "r²SCAN relaxation, 6 runs (77 to 82 atoms): 22 to 65 s each on 16 vCPUs (AMD EPYC).", "r²SCAN single point, 6 runs (77 to 82 atoms): 7 to 12 s each on 16 vCPUs (AMD EPYC, Intel Xeon).", "HSE06 single point, 6 runs (77 to 82 atoms): 19 to 25 s each on 16 vCPUs (AMD EPYC, Intel Xeon)."]}